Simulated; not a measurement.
{"property": "how strain changes a point defect's energies", "host": "zinc-blende ZnTe", "formula": "ZnTe", "defect": "a vacancy of Zn paired with an interstitial H", "symbol": "v_Zn–H_i", "method": "Plane-wave PAW DFT, in a supercell of 256 sites with one k-point away from Γ, Gaussian smearing of 0.01 eV and no symmetry, at 0 K and without vibrations, dispersion or spin–orbit coupling. Each charge starts from its own lowest site, structure and spin, which a search of many sites, rebonded shapes and random moves had found in r²SCAN and HSE06, without strain and with an older build. Other low shapes or spins were tried again here, and any that came lower was taken. HSE06 relaxed the atoms to 0.005 eV/Å without strain, and to 0.01 at each strain of the series. DD-r²SCAN and r²SCAN each moved the atoms again, without strain. Each method has its own lattice and elastic constants, and its cutoff's middle is 510 eV in HSE06, 570 eV in DD-r²SCAN and 570 eV in r²SCAN. DD-r²SCAN is a dielectric-dependent global hybrid on r²SCAN, whose 12.7% of exact exchange is the inverse of r²SCAN's optical permittivity. G₀W₀ gives only the slope of the host's gap, on r²SCAN's orbitals and lattice and among 6×6×6 k-points. Each relaxed cell was searched for lower electronic states, with an open shell's net spin held. A strained one starts from the unstrained structure and magnetic order, so another form may come lower under strain. Dipoles come from the stress less the perfect supercell's, averaged over the defect's own symmetry. Charged formation energies have Kumagai and Oba's correction, with r²SCAN's static permittivity and its slope in the strain. Their dipoles take the band edge's own slope, in place of the program's estimated offset.", "known_error": "Against measurements, and as a share of their mean size, HSE06 missed the volumes of 12 dopants in Si, Ge, GaAs and diamond by 20% on average, the pressure shifts of 16 levels in Si, Ge, GaAs and InP by 19%, and the traceless dipoles of 6 defects in Si and diamond by 26%, with every clear sign right. Most of those levels' shifts are largely the band's own. No other host was checked, and so no oxide or nitride.", "definitions": "Strain and stress are positive in tension. The conventional cell's a lies along x and its b in the plane of x and y, and tensors are listed as xx, yy, zz, yz, xz and xy. The elastic dipole is minus the formation energy's slope in the strain, with the atoms' chemical potentials fixed. The relaxation volume is that energy's slope in the pressure, where 1 Å³ is 6.24 meV/GPa. It's the crystal's change of volume at a fixed number of sites. An atom's listed neighbours are only its nearest, and may leave out bonds that are over about a tenth longer. So these volumes and the series leave out the new site that a vacancy's atom may take elsewhere, which its formation volume and enthalpy would include. A charged defect's values depend on where its electrons go, and have the Fermi level tied to the valence band's top unless they name the conduction band. Where a strain splits either edge, dipoles and slopes take its mean, while the series takes the highest valence state and the lowest conduction one. Under biaxial strain the crystal is a film on the named plane with a free face, and under uniaxial stress a bar along the named direction with free sides, both by linear elasticity. Slopes are for the printed orientation under each equivalent plane or direction. The series takes at each sign the one that lowers the energy most, as if the defect could turn. Each charge is oriented and turned by itself, so the difference of two charges' printed slopes needn't be a level's.", "notes": ["By the search it can also take the charge -3, at which it wasn't strained."], "host_crystal": {"space_group": "F-43m", "a_b_c_Å": {"HSE06": [6.146, 6.146, 6.146], "DD-r²SCAN": [6.111, 6.111, 6.111], "r²SCAN": [6.114, 6.114, 6.114]}, "volume_per_atom_Å3": {"HSE06": 29.02, "DD-r²SCAN": 28.53, "r²SCAN": 28.57}, "bulk_modulus_GPa": {"HSE06": 48, "DD-r²SCAN": 51, "r²SCAN": 50}, "elastic_constants_in_HSE06_GPa": {"C11": 69, "C12": 37, "C44": 32}, "band_gap_eV": {"HSE06": 2.16, "DD-r²SCAN": 2.5, "r²SCAN": 1.8}, "gap_under_pressure_meV_per_GPa": {"HSE06": 109.3, "DD-r²SCAN": 105.5, "r²SCAN": 100.9, "G₀W₀": 112.7}, "dipole_to_add_per_unit_charge_for_the_conduction_band_in_HSE06_eV": [5.2, 5.2, 5.2, 0.0, 0.0, 0.0]}, "states": [{"charge": 0, "net_spin_μB": 1, "structure_in_HSE06": {"point_group_within_0.04_Å": "m", "in_words": "One H lies between the sites, with 1 Te at 1.66 Å. A site of Zn, which in the perfect crystal has 4 neighbours at a mean 2.66 Å, is empty, with 2 Te at 2.48 Å, 1 Te at 2.65 Å and 1 Te at 2.92 Å from its middle. The largest moments, in μB, are 0.39 on Te.", "nearest_atoms_Å": ["H -0.37 0.38 0.34", "Te -1.31 1.31 1.34", "Te 1.84 1.05 -1.74", "Te -1.05 -1.84 -1.74", "Te 1.92 -1.92 1.17"]}, "Bader_charges_and_volumes_in_HSE06": "H -0.15 e and 8.4 Å³; the perfect host's Te -0.64 e and 41.0 Å³; the perfect host's Zn +0.64 e and 17.0 Å³", "elastic_dipole_eV": {"HSE06": [-0.9, -0.9, -2.5, 1.3, -1.3, 1.1], "DD-r²SCAN": [-1.1, -1.1, -2.8, 1.4, -1.4, 1.2], "r²SCAN": [-1.6, -1.6, -3.0, 1.2, -1.2, 1.1]}, "relaxation_volume_Å3": {"HSE06": -4.9, "DD-r²SCAN": -5.4, "r²SCAN": -6.7}, "slopes_of_the_formation_energy": {"meV_per_%_of_biaxial_strain": {"(0 0 1)": {"HSE06": -9, "DD-r²SCAN": -8, "r²SCAN": -1}, "(0 1 0), (1 0 0)": {"HSE06": 25, "DD-r²SCAN": 27, "r²SCAN": 29}}, "meV_per_%_of_strain_under_uniaxial_stress": {"[1 1 0]": {"HSE06": -15, "DD-r²SCAN": -16, "r²SCAN": -11}, "[1 -1 0]": {"HSE06": 6, "DD-r²SCAN": 8, "r²SCAN": 11}, "[1 0 -1], [0 1 1]": {"HSE06": -1, "DD-r²SCAN": 0, "r²SCAN": 2}, "[0 1 -1], [1 0 1]": {"HSE06": 25, "DD-r²SCAN": 27, "r²SCAN": 27}}}}, {"charge": -1, "net_spin_μB": 0, "structure_in_HSE06": {"point_group_within_0.04_Å": "3m", "in_words": "One H lies between the sites, with 1 Te at 1.67 Å. A site of Zn, which in the perfect crystal has 4 neighbours at a mean 2.66 Å, is empty, with 3 Te at 2.50 Å and 1 Te at 2.90 Å from its middle.", "nearest_atoms_Å": ["H 0.36 -0.36 0.36", "Te 1.32 -1.32 1.32", "Te -1.79 -1.10 -1.79", "Te 1.10 1.79 -1.79", "Te -1.79 1.79 1.10"]}, "Bader_charges_and_volumes_in_HSE06": "H -0.13 e and 8.0 Å³", "elastic_dipole_eV": {"HSE06": [-2.2, -2.2, -2.2, 0.5, -0.5, 0.5], "DD-r²SCAN": [-2.3, -2.3, -2.3, 0.6, -0.6, 0.6], "r²SCAN": [-2.4, -2.4, -2.4, 0.6, -0.6, 0.6]}, "relaxation_volume_Å3": {"HSE06": -7.5, "DD-r²SCAN": -7.4, "r²SCAN": -7.8}, "relaxation_volume_with_the_Fermi_level_at_the_conduction_band_Å3": {"HSE06": -25.0, "DD-r²SCAN": -24.3, "r²SCAN": -24.0}, "slopes_of_the_formation_energy": {"meV_per_%_of_biaxial_strain": {"(0 0 1), (0 1 0), (1 0 0)": {"HSE06": 21, "DD-r²SCAN": 21, "r²SCAN": 22}}, "meV_per_%_of_strain_under_uniaxial_stress": {"[1 1 0], [1 0 -1], [0 1 1]": {"HSE06": 5, "DD-r²SCAN": 5, "r²SCAN": 5}, "[1 -1 0], [0 1 -1], [1 0 1]": {"HSE06": 15, "DD-r²SCAN": 16, "r²SCAN": 17}}}}], "levels": [{"transition": "(0/-1)", "above_the_valence_band_eV": {"HSE06": 0.16, "DD-r²SCAN": 0.23, "r²SCAN": 0.06}, "growth_of_its_distance_from_the_valence_band_meV_per_GPa": {"HSE06": -17, "DD-r²SCAN": -13, "r²SCAN": -7}, "growth_of_its_distance_from_the_conduction_band_meV_per_GPa": {"HSE06": 126, "DD-r²SCAN": 118, "r²SCAN": 108}}], "agreement_of_the_methods": "Each of the defect's volumes and slopes has 3 methods. Of the 12 that aren't close to zero, they agree on every sign, and their range is a median 15% of the largest size. They agree on the order of the charges' volumes.", "series_in_HSE06": {"hydrostatic_pressure": {"volume_change_%": [-1.5, 0.0, 1.5], "pressure_GPa": [0.74, 0.0, -0.69], "band_gap_eV": [2.236, 2.157, 2.08], "charge_0": {"change_in_formation_energy_meV": [-29, 0, 14], "mean_distance_from_H_to_its_1_nearest_Te_Å": [1.664, 1.664, 1.665], "mean_distance_from_an_empty_site_of_Zn_to_its_neighbours_Å": [2.584, 2.631, 2.684]}, "charge_-1": {"change_in_formation_energy_meV": [-40, 0, 29], "mean_distance_from_H_to_its_1_nearest_Te_Å": [1.667, 1.666, 1.665], "mean_distance_from_an_empty_site_of_Zn_to_its_neighbours_Å": [2.562, 2.6, 2.642]}, "(0/-1)_above_the_valence_band_eV": [0.144, 0.155, 0.17]}, "biaxial_strain_on_(0 0 1)_unless_another_is_named": {"strain_%": [-2.0, -1.0, 0.0, 1.0, 2.0], "stress_GPa": [-1.42, -0.68, 0.0, 0.64, 1.24], "volume_change_per_unit_strain": 0.93, "band_gap_eV": [2.188, 2.176, 2.157, 2.056, 1.958], "rise_of_the_valence_top_beyond_its_mean_slope_meV": [60, 28, 0, 51, 98], "what_spin–orbit_coupling_would_add_to_that_rise_meV": [3, 1, 0, -24, -44], "charge_0": {"plane": ["(0 1 0)", "(0 1 0)", null, "(0 0 1)", "(0 0 1)"], "change_in_formation_energy_meV": [-126, -50, 0, -15, -40], "mean_distance_from_H_to_its_1_nearest_Te_Å": [1.67, 1.666, 1.664, 1.665, 1.665], "mean_distance_from_an_empty_site_of_Zn_to_its_neighbours_Å": [2.563, 2.59, 2.631, 2.657, 2.689]}, "charge_-1": {"change_in_formation_energy_meV": [-124, -55, 0, -36, -77], "mean_distance_from_H_to_its_1_nearest_Te_Å": [1.668, 1.667, 1.666, 1.666, 1.666], "mean_distance_from_an_empty_site_of_Zn_to_its_neighbours_Å": [2.557, 2.578, 2.6, 2.624, 2.649]}, "(0/-1)_above_the_valence_band_eV": [0.157, 0.15, 0.155, 0.134, 0.119]}, "uniaxial_stress_along_[1 1 0]_unless_another_is_named": {"strain_%": [-1.0, 0.0, 1.0], "stress_GPa": [-0.67, 0.0, 0.64], "volume_change_per_unit_strain": 0.46, "band_gap_eV": [2.131, 2.157, 2.107], "rise_of_the_valence_top_beyond_its_mean_slope_meV": [48, 0, 25], "what_spin–orbit_coupling_would_add_to_that_rise_meV": [-22, 0, -3], "charge_0": {"direction": ["[0 1 -1]", null, "[1 1 0]"], "change_in_formation_energy_meV": [-46, 0, -17], "mean_distance_from_H_to_its_1_nearest_Te_Å": [1.664, 1.664, 1.664], "mean_distance_from_an_empty_site_of_Zn_to_its_neighbours_Å": [2.605, 2.631, 2.643]}, "charge_-1": {"direction": ["[1 -1 0]", null, "[1 1 0]"], "change_in_formation_energy_meV": [-66, 0, -22], "mean_distance_from_H_to_its_1_nearest_Te_Å": [1.666, 1.666, 1.666], "mean_distance_from_an_empty_site_of_Zn_to_its_neighbours_Å": [2.588, 2.6, 2.611]}, "(0/-1)_above_the_valence_band_eV": [0.134, 0.155, 0.15]}}, "run_times": ["r²SCAN relaxation and search for lower states of the perfect supercell, in the DFT code (256 atoms): 479 s on 32 vCPUs (AMD EPYC).", "r²SCAN relaxation, in the DFT code, 4 runs (256 atoms): 360 to 944 s each on 32 vCPUs (AMD EPYC 9755, Intel Xeon 6975P-C).", "HSE06 relaxation and search for lower states of the perfect supercell, in the DFT code (256 atoms): 156 s on one H200.", "HSE06 relaxation and search for lower states, in the DFT code, 2 runs (256 atoms): 187 to 281 s each on one H100.", "HSE06 relaxations and searches for lower states under strain of the perfect supercell, in the DFT code, 5 runs (256 atoms): 285 to 548 s each on one H200.", "HSE06 relaxations and searches for lower states under strain of the perfect supercell, in the DFT code (256 atoms): 320 s on one H100.", "HSE06 relaxations and searches for lower states under strain, in the DFT code, 2 runs (256 atoms): 1,387 to 1,591 s each on one H100.", "DD-r²SCAN relaxation and search for lower states of the perfect supercell, in the DFT code (256 atoms): 215 s on one H200.", "DD-r²SCAN relaxation and search for lower states, in the DFT code, 2 runs (256 atoms): 238 to 281 s each on one H100.", "r²SCAN relaxation and search for lower states, in the DFT code, 2 runs (256 atoms): 1,054 to 3,194 s each on 32 vCPUs (AMD EPYC 9755)."]}